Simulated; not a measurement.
{"reaction": "Sc(Me-amd)Cp2 + HCOOH → Sc(Me-amd)(HCOO)Cp + CpH", "what": "Protolysis in the gas: the HCOO of HCOOH takes the place of Cp on Sc, and that leaves with its H.", "abbreviations": {"Me-amd": "N,N'-dimethylacetamidinate, C4H9N2", "CpH": "cyclopentadiene, C5H6", "Cp": "cyclopentadienyl, C5H5", "HCOO": "formate"}, "about": "One reaction of two uncharged molecules in the gas. The first is a precursor for atomic layer or chemical vapour deposition, a fragment of one or the product of its earlier exchanges, and the other a co-reactant, etchant, by-product or radical that it may meet. Such reactions run where doses overlap, and are only analogues of those on a surface. The reaction was listed by rule, so the same pair may react faster in another way, and its molecules may never have been made. Each is taken as a monomer, though some, such as BH3 and many of Al's, dimerise. Formulas show which atoms are joined, and no multiple bonds.", "method": {"program": "PySCF 2.15.1, in Gaussian basis sets with density fitting. Elements beyond Kr have scalar-relativistic core potentials, and lighter ones no relativity.", "search": "The learned potential OrbMol-v2 searched each molecule's shapes, conformers and spins. It sought the path from random guesses with the bonds half made, and by drawing the free molecules together, and followed each saddle down on both sides. Isomers of one complex are taken to interconvert freely.", "structures": "The lowest few forms of each molecule and the lowest path's saddles were relaxed in ωB97X-D3(BJ), in def2-TZVP with def2-SVP on C and H. So were that path's intermediates, and the reactants' complex and the deepest one where the potential binds them by over 34 kJ/mol, in one whole spin. That functional also gave the harmonic vibrations (by finite differences), the dipoles, the Mayer bond orders and the Hirshfeld charges, whose free atoms are spherical, spin-restricted Hartree–Fock ones.", "energies": "Single points on those structures in def2-TZVPD, with no counterpoise correction. ωB97M-V is the main method, and each molecule has the spin that is lowest in it. Open shells are unrestricted, and so is a singlet saddle, pair's complex or molecule with a partly filled d shell, where ωB97X-D3(BJ) finds that lower. Those states were tested for stability only in that functional, from which the others start. The d⁰ molecules of Cr, Ru and Os were tested too, unless a doubt says otherwise, but are taken as open shells only where all four functionals prefer that by 8 kJ/mol or more, since exact exchange favours it. Other singlet molecules are restricted and untested. r²SCAN has no exact exchange, and usually puts barriers too low. Spin–orbit coupling is left out, but for the levels of free O, OH and halogen atoms, which are from separate first-order PBE0 runs in our DFT code.", "thermal_terms": "Ideal gases at 1 bar, of rigid rotors with unscaled harmonic vibrations, each in one conformer. The entropy of modes under about 100 cm⁻¹ is damped by Grimme's formula. All the methods share these terms.", "rates": "Transition-state theory from the free reactants over each saddle, with Eckart's tunnelling. That is in series with their meeting, as hard spheres 5 Å across, and with the products' parting, by detailed balance with such a meeting (or for a single product, with its falling apart at kT/h). They're forward rates, in the limit of high pressure, with any complex in a steady state. An error of 10 kJ/mol changes one eightfold at 300 °C. The shared entropies' error can be tenfold too, and isn't in the spread."}, "known_errors": ["Against measurements on small molecules, ωB97M-V missed three of our five marks. Its reaction enthalpies are off by 7 kJ/mol on average (8%) in 27 cases with no transition metal, which passed, and by 20 (24%) in 14 with one, which missed. Its 16 rates of abstraction are off threefold on average, which passed. Its 12 other rates are off twentyfold, and their changes between like cases by 106%, which missed. The worst are its only two of transition metals: Ti(NMe2)4 with NH3 is ten million times too slow, for no known reason, and Fe(CO)4 with H2, which changes spin, 20,000 times too fast. Its 20 activation energies are off by 7 kJ/mol (42%), which missed. In that order CCSD(T), which lacks that Ti case, is off by 6%, 16%, elevenfold, eightfold and 21%. Four more cases have no calculated rate. Nearly all the rates are of silanes and germanes, and none is of Mo, W, Ru, Rh or Ir, nor of an exchange between centres, a silylation, an addition to an oxo or a transfer of O.", "In 47 random cases with a rate, most of them small, a separate search from other random starts gave one over ten times higher in 1 (2%), by 300,000 times, and over ten times lower in 2.", "DFT refines only the potential's lowest saddle for a stage, unless that fails. "], "molecules": {"Sc(Me-amd)Cp2": {"spin": "singlet", "reacting_bonds": ["Sc–C 2.47 Å, order 0.37; summed over that group's 5 donor atoms, 1.74"], "charges_e": ["Sc +0.42"], "dipole_D": 2.59, "symmetry_number": 1}, "HCOOH": {"spin": "singlet", "reacting_bonds": ["H–O 0.97 Å, order 0.95"], "dipole_D": 1.52, "symmetry_number": 1}, "Sc(Me-amd)(HCOO)Cp": {"spin": "singlet", "reacting_bonds": ["Sc–O 2.19 Å, order 0.49; summed over that group's 2 donor atoms, 0.98"], "charges_e": ["Sc +0.50"], "dipole_D": 3.24, "symmetry_number": 1}, "CpH": {"spin": "singlet", "reacting_bonds": ["H–C 1.11 Å, order 0.92"], "dipole_D": 0.49, "symmetry_number": 2}}, "reaction_enthalpy_at_298_K_kJ_mol": {"ωB97M-V": -39.8, "PW6B95-D3(BJ)": -29.8, "PBE0-D3(BJ)": -34.3, "r²SCAN-D4": -40.6, "range": "10.8 kJ/mol, 30% of their mean size", "signs": "agree"}, "of_which_zero_point_kJ_mol": -3.9, "ωB97M-V_reaction_free_energy_at_1_bar_kJ_mol": {"100 °C": -42.8, "200 °C": -43.7, "300 °C": -44.5, "400 °C": -45.2}, "paths": [{"whole_spin": "singlet", "tries": 208, "path": "The lowest found. A lower one may exist.", "stages": [{"saddle_between": "the reactants' complex and the products' complex, by descents on the potential, whose saddle is like this one", "imaginary_mode_cm-1": "1368i", "enthalpy_over_the_free_reactants_at_298_K_kJ_mol": {"ωB97M-V": 23.9, "PW6B95-D3(BJ)": 28.8, "PBE0-D3(BJ)": 12.0, "r²SCAN-D4": -0.9, "range": "29.7 kJ/mol, 181% of their mean size", "signs": "too near zero to tell"}, "of_which_zero_point_kJ_mol": -12.8, "entropy_at_298_K_J_mol_K": -174.5, "parting": ["Sc–C 2.47 Å, order 0.37; summed over that group's 5 donor atoms, 0.66", "H–O 1.24 Å, order 0.45"], "forming": ["Sc–O 2.11 Å, order 0.39", "H–C 1.41 Å, order 0.45"], "charge_on_the_first_reactants_atoms_e": 0.05, "structure_Å": "Sc 0.00 0.00 0.00; C -0.02 1.72 -3.02; H -0.64 2.64 -3.00; H -0.06 1.32 -4.04; H 1.02 2.03 -2.83; N -0.42 0.76 -2.02; C -1.62 0.20 -2.03; C -2.63 0.46 -3.11; H -2.93 1.52 -3.10; H -3.53 -0.16 -3.00; H -2.18 0.26 -4.10; N -1.83 -0.57 -0.97; C -3.07 -1.28 -0.72; H -2.96 -1.86 0.20; H -3.93 -0.60 -0.59; H -3.32 -1.99 -1.53; C 2.28 -0.33 -0.89; H 2.14 0.70 -1.21; C 1.87 -1.51 -1.63; H 1.26 -1.51 -2.53; C 2.40 -2.61 -0.99; H 2.27 -3.66 -1.29; C 3.10 -2.17 0.20; H 3.91 -2.74 0.68; C 3.05 -0.74 0.20; H 3.53 -0.08 0.93; C 1.03 1.91 1.19; H 2.07 2.18 0.98; C 0.59 1.00 2.17; H 1.23 0.42 2.85; C -0.82 0.94 2.12; H -1.47 0.30 2.73; C -1.26 1.81 1.08; H -2.29 1.97 0.77; C -0.11 2.41 0.51; H -0.10 3.13 -0.31; O -0.17 -1.82 1.06; C 0.24 -2.64 1.90; H -0.50 -3.11 2.58; O 1.44 -3.00 2.07; H 2.17 -2.53 1.19"}]}], "rates": {"°C": [100, 200, 300, 400], "log10_rate_constant_cm3_per_molecule_and_s": {"ωB97M-V": [-18.4, -17.8, -17.3, -16.9], "PW6B95-D3(BJ)": [-19.1, -18.3, -17.7, -17.3], "PBE0-D3(BJ)": [-16.8, -16.5, -16.2, -16.0], "r²SCAN-D4": [-15.5, -15.4, -15.3, -15.1], "range": [3.6, 2.9, 2.4, 2.2]}, "ωB97M-V_log10_chance_per_collision": [-9.0, -8.4, -7.9, -7.6], "ωB97M-V_limited_at_300_°C_by": "a saddle", "ωB97M-V_tunnelling_factor_at_the_highest_saddle": [3.4, 2.1, 1.7, 1.5]}, "run_times": ["search over shapes, conformers and spins, with the learned potential OrbMol-v2, 2 runs (30 to 36 atoms): 207 to 373 s each on 16 vCPUs (AMD EPYC).", "ωB97X-D3(BJ) relaxations and vibrations, and single points in four functionals, in PySCF, 2 runs (30 to 36 atoms): 6,507 to 10,709 s each on 16 vCPUs (AMD EPYC).", "search over shapes, conformers and spins, with the learned potential OrbMol-v2, 2 runs (5 to 11 atoms): 20 to 21 s each on 4 vCPUs (AMD EPYC).", "ωB97X-D3(BJ) relaxations and vibrations, and single points in four functionals, in PySCF, 2 runs (5 to 11 atoms): 63 to 154 s each on 4 vCPUs (AMD EPYC).", "search for a reaction's path, with the learned potential OrbMol-v2, 2 runs (41 atoms): 2,132 to 3,634 s each on 16 vCPUs (AMD EPYC, Intel Xeon).", "ωB97X-D3(BJ) saddle search and vibrations, and single points in four functionals, in PySCF (41 atoms): 10,380 s on 32 vCPUs (AMD EPYC).", "ωB97X-D3(BJ) relaxation of a complex, in PySCF (41 atoms): 9,578 s on 32 vCPUs (AMD EPYC)."]}